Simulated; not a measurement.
{"series": "Adsorption of trimethylsilyl compounds, Me3SiX, on Si₀.₅Ge₀.₅(100)-(2×1), with one Cl on each dimer atom", "what_changes": "the group X", "about": "These values are gathered from the members' own records, and the series may have further members that aren't given here. A pair of members is compared in the methods that have both. The methods disagree on it if two put it in opposite orders, each by more than any stated margin, and it's otherwise too close to tell if one is within that margin. Signs are counted likewise. A percentage is null where the mean size is within the margin. Agreement between methods doesn't show that they're right.", "quantities": [{"quantity": "adsorption energy, in eV", "methods_and_checks": ["Plane-wave PAW DFT, with one adsorbate in a periodic slab's cell. A learned potential proposed the poses, r²SCAN+rVV10 relaxed the best, and the other functionals took its lowest structure, which they relaxed again on metals and left as it was elsewhere, so another form may be lower in them. Each value is for the lowest structure found in which the adsorbate stays whole, counted from the clean slab and the free adsorbate, and is negative for binding. A member that reacted in every start, or in effect in its lowest structure, is missing. Reactions weren't searched for and no barrier was calculated, so a member with no remark on a lower product may be only metastable too. Members can also differ in their cell, as each one's coverage shows, and unlike surfaces in their slab's thickness and in how fully they're ended."], "members": [{"member": "SiHMe3", "note": "0.8 per nm²; no bond to the surface; its class is unchecked against measurements", "r²SCAN+rVV10": -0.27, "rev-vdW-DF2": -0.25, "RPBE-D3": -0.28, "HSE06-D3": -0.32, "ωB97M-V": -0.3}, {"member": "SiMe4", "note": "0.8 per nm²; no bond to the surface; its class is unchecked against measurements", "r²SCAN+rVV10": -0.29, "rev-vdW-DF2": -0.26, "RPBE-D3": -0.29, "HSE06-D3": -0.33, "ωB97M-V": -0.32}, {"member": "SiMe3Cl", "note": "0.8 per nm²; no bond to the surface; its class is unchecked against measurements", "r²SCAN+rVV10": -0.31, "rev-vdW-DF2": -0.28, "RPBE-D3": -0.3, "HSE06-D3": -0.36, "ωB97M-V": -0.34}, {"member": "SiMe3(NMe2)", "note": "0.8 per nm²; no bond to the surface; its class is unchecked against measurements", "r²SCAN+rVV10": -0.49, "rev-vdW-DF2": -0.46, "RPBE-D3": -0.45, "HSE06-D3": -0.51, "ωB97M-V": -0.51}, {"member": "SiMe3(NHSiMe3)", "note": "0.8 per nm²; no bond to the surface; its class is unchecked against measurements", "r²SCAN+rVV10": -0.5, "rev-vdW-DF2": -0.46, "RPBE-D3": -0.48, "HSE06-D3": -0.57, "ωB97M-V": -0.55}], "agreement": {"margin": 0.05, "all methods": {"on_each_member's_sign": {"agree": 5, "disagree": 0}, "on_each_pair's_order": {"agree": 6, "disagree": 0, "too_close_to_tell": 4}}, "rev-vdW-DF2 against r²SCAN+rVV10": {"on_each_member's_sign": {"agree": 5, "disagree": 0}, "on_each_pair's_order": {"agree": 6, "disagree": 0, "too_close_to_tell": 4}, "mean_difference": 0.03, "mean_absolute_difference_as_percent_of_the_mean_size": 8.1, "mean_absolute_difference_in_changes_between_members_as_percent_of_their_mean_size": 6.1}, "RPBE-D3 against r²SCAN+rVV10": {"on_each_member's_sign": {"agree": 5, "disagree": 0}, "on_each_pair's_order": {"agree": 6, "disagree": 0, "too_close_to_tell": 4}, "mean_difference": 0.012, "mean_absolute_difference_as_percent_of_the_mean_size": 4.3, "mean_absolute_difference_in_changes_between_members_as_percent_of_their_mean_size": 18.2}, "HSE06-D3 against r²SCAN+rVV10": {"on_each_member's_sign": {"agree": 5, "disagree": 0}, "on_each_pair's_order": {"agree": 6, "disagree": 0, "too_close_to_tell": 4}, "mean_difference": -0.046, "mean_absolute_difference_as_percent_of_the_mean_size": 12.4, "mean_absolute_difference_in_changes_between_members_as_percent_of_their_mean_size": 16.7}, "ωB97M-V against r²SCAN+rVV10": {"on_each_member's_sign": {"agree": 5, "disagree": 0}, "on_each_pair's_order": {"agree": 6, "disagree": 0, "too_close_to_tell": 4}, "mean_difference": -0.032, "mean_absolute_difference_as_percent_of_the_mean_size": 8.6, "mean_absolute_difference_in_changes_between_members_as_percent_of_their_mean_size": 9.1}}}]}